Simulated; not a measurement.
{"series": "Thermal ALD from MoO2Cl2 and HCOOH", "what_changes": "the film or its face", "about": "These values are gathered from the members' own records, and the series may have further members that aren't given here. A pair of members is compared in the methods that have both. The methods disagree on it if two put it in opposite orders, each by more than any stated margin, and it's otherwise too close to tell if one is within that margin. Signs are counted likewise. A percentage is null where the mean size is within the margin. Agreement between methods doesn't show that they're right.", "quantities": [{"quantity": "the width of the film's window of self-limited growth up to 400 °C, in K (25 for each temperature in it)", "methods_and_checks": ["Our own mean-field simulations of thermal ALD on one face of the film, every 25 °C from 50 to 650 °C, with rate constants from plane-wave DFT: rev-vdW-DF2's structures and vibrations, and each functional's single points. Doses are 10 Pa of the precursor for 2 s and 100 Pa of each co-reactant for 10 s. optB88-vdW is close kin to rev-vdW-DF2, and RPBE has no dispersion, which can give a molecule a false barrier to landing. The model has only the film's own surface and buries free carbon only where a quantity says so, so it can miss the decomposition that ends a real window. It assumes that by-products never return, so that an uphill cycle can run, that a dose of Si or B limits itself, and that just one layer of a compound film can react in a cycle, and mixes freely. It also assumes that H and a co-reactant's own species don't crowd the precursor's, though in DFT's layers they do. Many windows rest on that, so a note gives rev-vdW-DF2's value with shared crowding where it differs. Each cycle has its own list of steps, whose choice can change a carbon-bearing precursor's growth hundreds of times, and decide whether there is any. A full layer can jam, since a step's products need their whole size in it, which can give a false lack of growth. Growth can be very sensitive to those sizes: making one residue 7% smaller cut one cycle's a hundredfold, and giving fragments that differ only in H their own sizes, in place of one, moved some onsets by over 200 K, in several functionals alike. Growth counts as the film's where it's near its composition, the precursor doesn't go on depositing with its residues, and no one foreign solid stays favoured, with over one atom a nm² of its foreign elements on the face, through all the doses (in unlimited growth, the precursor's) of the last cycle, or of most of the last ones where they swing. One usually is after some dose, so a real film may be impure. Growth doesn't count as self-limited where a longer dose of the precursor, or of a co-reactant with Al or Zn, was found to raise the deposit steeply, to several layers. All four functionals put every checked deposition from a halide, a carbonyl or RuO4 too far uphill, by about half of its enthalpy's mean size, so a lack of growth, or etching, may be false even where they agree. This model missed our pass mark against published processes (70% of each outcome right, and temperatures within 50 K, better than guessing their median and 75% in order). So did an earlier version, whose cases guided its changes. It ran at its own doses, on flat faces, and is fitted to no case, but wasn't built blind to any. Growth counted, self-limited or not, at any temperature that the paper tried, unless one foreign solid stayed favoured. The figures are rev-vdW-DF2's. Its new cases are too few for a pass. Of 6 processes that grew the metal, it grew it in 3, but all of those are just old cases with one more dose. In 6 that grew an oxide or a nitride, it grew no metal, but nothing else either. For 7 precursors, its temperatures of decomposition were a mean 219 K from the published ones (42% of the absolute temperature; +162 K with its sign), or 120 K (23%; +40 K) if their carbon can become graphite, against 85 K for guessing their median. Many of the published ones are only upper bounds, and one is disputed. On the old cases, which are no test of the changes, it grew the metal in 19 of the 24 that did (RPBE in 4, and rev-vdW-DF2 in 2 if every adsorbate crowds every other), and wrongly in 3 of the 11 that didn't. It was off by 78 K (16%; +58 K) in 18 lowest reported temperatures of growth, against 47 K for guessing, and by 267 K (50%; +255 K) in 8 of decomposition, or 126 K (24%; +37 K) with graphite, against 86 K. Temperatures outside 50 to 650 °C count as those ends, and without graphite 9 of the 15 precursors didn't decompose below 650 °C. Most of the processes that grew the metal burn the ligands of Ru, Rh or Ir, and none confirms the model's growth from a chloride, or of a silicide or an aluminide. The model also missed our pass mark on published processes for Co, Cu, Ni, Pt, W and four nitrides, with no silicide or aluminide among them. They were listed beforehand, but the model was then changed after runs on closely related cycles, and a few weren't calculated. In rev-vdW-DF2 it grew the metal in 13 of 15 that did (7 if every adsorbate crowds every other, and 4 in RPBE), though two of those were only a Cu precursor's own decomposition. The count stayed at 13 until more of nitrogen's steps were added, which made it 14, but that came after these results had been seen, so the gain is no test. It grew the metal in just 2 of 12 more that had been set aside as poorer tests. It grew a conducting nitride in 2 of 10 that did, and only from 450 °C. Of 28 that gave an oxide, another nitride or nothing, it wrongly grew the conductor in 11 (4 with that crowding), and nothing in 14. With O₂ or O₃ as the only co-reactant, all 12 processes of Co, Cu, Ni and W really gave oxides, but it gave the metal in 7. It was off by a mean 122 K (23% of the absolute temperature; +89 K with its sign) in 11 lowest reported temperatures of growth, most of all on the nitrides, against 79 K for guessing their median. In 11 temperatures of decomposition, many only bounds and none on Cu or Ni, it was off by 264 K (51%; +264 K), or 135 K (26%; +84 K) with graphite, against 66 K. Those figures count as 650 °C the 2 that didn't grow below that, and the 7 that didn't decompose (1 with graphite)."], "members": [{"member": "Mo(110)", "note": "With shared crowding, 0 K. At 50 °C rev-vdW-DF2 favours solid MoCl2 after MoO2Cl2, by 0.09 eV an atom; and C after HCOOH, by 0.62 eV an atom. The model keeps such atoms on top, for another dose to remove, so a real film may be less pure, or that solid. Near or below the simulated amounts of O*, DFT's layers rebuild the face or react, so their saturation is unsure, and a real face may go on reacting.", "rev-vdW-DF2": 25.0, "r²SCAN+rVV10": 25.0, "optB88-vdW": 25.0, "RPBE": 0.0}, {"member": "Mo(111)", "note": "With shared crowding, 100 K. MoO2Cl or MoO3 leaves as fast as its vapour pressure in the model allows at 625 to 650 °C in rev-vdW-DF2; 500 °C in r²SCAN+rVV10; 475 to 525 °C in optB88-vdW. That rate is an upper bound, and the pressure can be several powers of ten off, so any etching, onset or end of growth there is unsure. At 275 °C in rev-vdW-DF2; 275 to 300 °C in r²SCAN+rVV10 the cycles don't settle, but swing, and their mean is given. Such swings need the model's uniform layer, and may not be real. Up to 400 °C the film is etched as MoO2Cl in only some functionals (400 °C in RPBE), so that may be their error. At 400 °C that gas's vapour pressure is about 1e-7 Pa in rev-vdW-DF2, 1e-8 Pa in r²SCAN+rVV10, 1e-8 Pa in optB88-vdW and 1e3 Pa in RPBE. In rev-vdW-DF2 at 300 to 650 °C the cycles leave over 1.5 units of adsorbed oxide on each nm². Its crowding is from DFT's layers, which from 5 or 6 units a nm² are two storeys of linked oxide, so a real face may go on oxidising. Those curves are unsure among O*, and any oxyhalides keep their footprints. ", "rev-vdW-DF2": 0.0, "r²SCAN+rVV10": 0.0, "optB88-vdW": 0.0, "RPBE": 0.0}, {"member": "Mo(321)", "note": "In the model all sites are alike, and each fragment and top has the best place that was found, so on this face every site can act as the step's edge, and the terraces have no paths of their own. Near or below the simulated amounts of O*, DFT's layers rebuild the face or react, so their saturation is unsure, and a real face may go on reacting.", "rev-vdW-DF2": 0.0, "r²SCAN+rVV10": 0.0, "optB88-vdW": 0.0, "RPBE": 0.0}], "agreement": {"margin": 25.0, "all methods but RPBE": {"on_each_member's_sign": {"agree": 0, "disagree": 0, "too_close_to_tell": 3}, "on_each_pair's_order": {"agree": 0, "disagree": 0, "too_close_to_tell": 3}}, "all methods": {"on_each_member's_sign": {"agree": 0, "disagree": 0, "too_close_to_tell": 3}, "on_each_pair's_order": {"agree": 0, "disagree": 0, "too_close_to_tell": 3}}, "r²SCAN+rVV10 against rev-vdW-DF2": {"on_each_member's_sign": {"agree": 0, "disagree": 0, "too_close_to_tell": 3}, "on_each_pair's_order": {"agree": 0, "disagree": 0, "too_close_to_tell": 3}, "mean_difference": 0.0, "mean_absolute_difference_as_percent_of_the_mean_size": null, "mean_absolute_difference_in_changes_between_members_as_percent_of_their_mean_size": null}, "optB88-vdW against rev-vdW-DF2": {"on_each_member's_sign": {"agree": 0, "disagree": 0, "too_close_to_tell": 3}, "on_each_pair's_order": {"agree": 0, "disagree": 0, "too_close_to_tell": 3}, "mean_difference": 0.0, "mean_absolute_difference_as_percent_of_the_mean_size": null, "mean_absolute_difference_in_changes_between_members_as_percent_of_their_mean_size": null}, "RPBE against rev-vdW-DF2": {"on_each_member's_sign": {"agree": 0, "disagree": 0, "too_close_to_tell": 3}, "on_each_pair's_order": {"agree": 0, "disagree": 0, "too_close_to_tell": 3}, "mean_difference": -8.33, "mean_absolute_difference_as_percent_of_the_mean_size": null, "mean_absolute_difference_in_changes_between_members_as_percent_of_their_mean_size": null}}}]}